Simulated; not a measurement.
{"material": "P6₃/mmc Cr₂AlC(0001) on Fdd2 Sr₃P₄(010)", "family": "metals on semiconductors and insulators", "design": {"substrate": "Sr3P4", "film": "Cr2AlC", "fit": 1}, "method": "One abrupt interface between two stoichiometric slabs in vacuum, at 0 K, with the film strained to the substrate. Each crystal was relaxed beforehand in r²SCAN+rVV10 in VASP. The learned potential PET-MAD ranked its faces and endings, and with D3 chose the arrangement, and but for a ferromagnet set the film's thinning and inner displacements and each slab's far face, which DFT holds as they are. r²SCAN+rVV10 in our DFT code (PAW, 480 eV, dipole correction) relaxed up to 6 Å on each side of the interface, and the same atoms of each slab alone, for up to three pairs of endings. The values are those of the pair with the highest work of separation less what its two cuts cost in the potential. Band edges are those of the unstrained bulk crystals in HSE06, plus any spin–orbit shift from r²SCAN in VASP, lined up by the atoms' potentials in each slab's middle, and followed to the interface along any field there.", "check_against_measurements": {"summary": "The barriers were compared with published measurements on 249 pairs, whatever face was measured and with a pair's two barriers related by its measured gap, and were 0.45 eV off for electrons and 0.53 for holes (root mean square), with the largest misses on wide gaps. Their differences between two substrates under one metal beat predicting none, though for electrons only narrowly without the gaps of over 5 eV, but those between two metals on one substrate didn't: they were 0.44 eV off against 0.38, though 70% of those measured at 0.2 eV or more had the right sign. The works were compared with those of 62 pairs, mostly from liquid drops on ceramics or glass and then raised by 28% (the median by which the solid metals' calculated surface energies exceed their liquids' measured surface tensions), and were 0.76 J/m² too high on average, most of all on nitrides, SiC and diamond, and their differences were worse than predicting none (1.04 against 0.54 J/m²). The dipole is unchecked. Where two metals' barriers were calculated to differ by 0.65 eV or more, the measured difference was typically a third of that, so a ranking of metals is the calculation's, and may not hold in real contacts. The 25 electron barriers that were calculated at 0.6 eV or less, with 1.5 eV or more for holes, were 0.5 eV too low on average. About a fifth of the library was added after this comparison: most of its magnets, ordered alloys and semimetals, every crystal of over 24 atoms, and those with Pr, Nd or a noble gas. Eleven electron barriers with those metals, seven of them Cr's, were then 0.77 eV off, or 0.43 without Cr on BN, which was 2.2 eV too low. Three more were stopped unfinished.", "properties": {"electron barrier": {"bar": "missed, with an error in a change of substrate of 0.63 eV, against a bar of 0.40 and 1.31 for predicting no change", "least_change_taken_as_resolved": "0.65 eV"}, "hole barrier": {"bar": "missed, with an error in a change of substrate of 0.80 eV, against a bar of 0.40 and 1.71 for predicting no change", "least_change_taken_as_resolved": "0.8 eV"}}, "failed": {"a barrier's change between two metals on one substrate": "an error of 0.44 eV, against a bar of 0.40 and 0.38 for predicting no change", "work of separation": "an error in a change of 1.04 J/m², against a bar of 0.45 and 0.54 for predicting no change"}}, "warnings": ["Nothing tests whether the two crystals would react, or whether this interface could be grown. Other faces, endings or oxygen contents can give very different values."], "caution": "Some of these results are doubtful; see the notes after them.", "substrate": {"formula": "Sr3P4", "space_group": "Fdd2", "lattice_lengths_A": [14.271, 17.356, 5.837], "face": "(010)", "cells_in_the_ending": 1, "outer_planes_before_relaxing": "SrP, SrP₂ at 1.4 Å, SrP at 2.8 Å", "hse06_gap_eV": 1.5, "spin_orbit_coupling_included": true, "bare_ionisation_energy_eV": 3.78, "bare_electron_affinity_eV": 2.28}, "film": {"formula": "Cr2AlC", "space_group": "P6_3/mmc", "lattice_lengths_A": [2.824, 2.824, 12.603], "face": "(0001)", "cells_in_the_ending": 1, "outer_planes_before_relaxing": "Cr, C at 1.1 Å, Cr at 2.1 Å", "bare_work_function_eV": 4.71}, "fit": "12 cells of Cr₂AlC(0001) on 2 of Sr₃P₄(010), with [11-20] along [001], in 83.3 Å² and 180 atoms; the film is strained by +3.3% and −2.8% in the plane and −0.3% along its normal", "values": {"electron_barrier_eV": 0.85, "hole_barrier_eV": 0.65, "work_of_separation_J_per_m2": 2.9, "shortest_distance_across_A": 2.29, "interface_dipole_eV": 1.58}, "standard_errors": {}, "definitions": {"electron_barrier_eV": "The substrate's conduction edge less the Fermi level.", "hole_barrier_eV": "The Fermi level less the substrate's valence edge.", "work_of_separation_J_per_m2": "The energy to part the interface into two relaxed slabs, with the film still strained.", "shortest_distance_across_A": "The shortest distance between an atom of the substrate and one of the film.", "interface_dipole_eV": "How far joining raises the film's levels against the substrate's, from where a common vacuum level puts them."}, "search": ["the learned potential PET-MAD, with D3's dispersion, relaxed 32 placings of 2 pairs of endings, and has a work of separation of 2.89 J/m² for this one", "Sr₃P₄ ends, before relaxing and in one cell of its face, in SrP, SrP₂ at 1.4 Å, SrP at 2.8 Å", "Cr₂AlC ends, before relaxing and in one cell of its face, in Cr, C at 1.1 Å, Cr at 2.1 Å"], "other_endings": [], "bonding": "shortest distance across 2.29 Å (Cr–P, the film's atom first); contacts within 1.17 times their covalent radii and 0.7 Å of both atoms' shortest: Cr–P 19.2 per nm² at 2.29–2.80 Å, Cr–Sr 2.4 per nm² at 2.65–3.10 Å", "structure": {"cell_A": [[5.837, 0.0, 0.0], [0.0, 14.271, 0.0], [0.0, 0.0, 50.4]], "symbols": "Sr P P Sr P P Sr Sr P P Sr P P Sr Sr P P Sr P P Sr Sr P P Sr P P Sr Sr P P Sr P P Sr Sr P P Sr P P Sr Sr P P Sr P P Sr Sr P P Sr P P Sr Sr P P Sr P P Sr Sr P P Sr P P Sr Sr P P Sr P P Sr Sr P P Sr P P Sr Al Cr C Cr Al Cr C Cr Al Cr C Cr Al Cr C Cr Al Cr C Cr Al Cr C Cr Al Cr C Cr Al Cr C Cr Al Cr C Cr Al Cr C Cr Al Cr C Cr Al Cr C Cr Al Cr C Cr Al Cr C Cr Al Cr C Cr Al Cr C Cr Al Cr C Cr Al Cr C Cr Al Cr C Cr Al Cr C Cr Al Cr C Cr Al Cr C Cr Al Cr C Cr Al Cr C Cr", "substrate_atoms": 84, "positions_from_the_learned_potential_A": [[5.72, 0.2, 6.76], [2.81, 1.28, 6.74], [1.48, 2.48, 8.05], [4.35, 3.48, 8.24], [1.49, 4.75, 7.96], [2.85, 5.84, 9.39], [5.8, 7.07, 9.5], [1.48, 3.55, 10.99], [4.33, 2.25, 11.09], [2.91, 1.15, 12.4], [5.82, 0.0, 12.42], [5.83, 5.98, 12.44], [1.4, 4.88, 13.76], [4.39, 3.6, 13.84], [2.93, 0.03, 15.34], [5.78, 1.31, 15.43], [4.37, 2.42, 16.74], [1.44, 3.57, 16.76], [4.37, 4.72, 16.78], [5.78, 5.83, 18.1], [2.93, 7.1, 18.18], [4.39, 3.54, 19.68], [1.4, 2.26, 19.77], [5.83, 1.15, 21.08], [2.9, 0.0, 21.1], [2.91, 5.98, 21.12], [4.32, 4.88, 22.44], [1.47, 3.6, 22.52], [0.01, 0.03, 24.02], [2.86, 1.31, 24.1], [1.45, 2.42, 25.42], [4.36, 3.57, 25.44], [1.45, 4.72, 25.46], [2.8, 5.81, 26.85], [0.04, 7.13, 26.95], [1.39, 3.41, 28.32], [4.3, 2.22, 28.12], [1.03, 2.16, 31.29], [5.13, 0.05, 29.96], [5.63, 6.32, 30.31], [1.51, 5.16, 31.18], [4.17, 3.71, 30.53], [2.8, 7.34, 6.76], [5.73, 8.42, 6.74], [4.39, 9.61, 8.05], [1.43, 10.61, 8.24], [4.41, 11.88, 7.96], [5.77, 12.97, 9.39], [2.89, 14.2, 9.5], [4.39, 10.68, 10.99], [1.41, 9.38, 11.09], [5.83, 8.29, 12.4], [2.9, 7.14, 12.42], [2.91, 13.12, 12.44], [4.32, 12.01, 13.76], [1.47, 10.74, 13.84], [0.01, 7.17, 15.34], [2.86, 8.44, 15.43], [1.45, 9.55, 16.74], [4.36, 10.7, 16.76], [1.45, 11.85, 16.78], [2.86, 12.96, 18.1], [0.01, 14.24, 18.18], [1.47, 10.67, 19.68], [4.32, 9.39, 19.77], [2.91, 8.29, 21.08], [5.82, 7.14, 21.1], [5.83, 13.12, 21.12], [1.4, 12.01, 22.44], [4.39, 10.74, 22.52], [2.93, 7.17, 24.02], [5.78, 8.44, 24.1], [4.37, 9.55, 25.42], [1.44, 10.7, 25.44], [4.37, 11.85, 25.46], [5.65, 12.95, 26.94], [2.82, 14.26, 26.86], [4.49, 10.42, 28.27], [1.65, 9.46, 28.07], [5.5, 8.47, 31.15], [2.67, 7.57, 30.05], [2.39, 14.01, 31.24], [4.16, 11.52, 31.25], [1.31, 11.25, 30.3], [4.05, 6.93, 43.66], [2.6, 6.15, 41.5], [4.06, 5.37, 40.44], [4.06, 6.97, 39.36], [2.6, 6.22, 37.27], [4.05, 6.98, 35.13], [4.08, 5.41, 34.07], [2.54, 6.08, 33.05], [5.51, 9.31, 43.66], [4.06, 8.53, 41.5], [5.52, 7.74, 40.44], [5.52, 9.34, 39.36], [4.06, 8.58, 37.26], [5.56, 9.36, 35.18], [5.54, 7.74, 34.12], [4.15, 8.53, 33.06], [1.14, 6.93, 43.66], [5.52, 6.15, 41.5], [1.14, 5.37, 40.44], [1.14, 6.97, 39.36], [5.52, 6.21, 37.27], [1.17, 7.01, 35.15], [1.11, 5.39, 34.14], [5.57, 6.17, 32.92], [2.59, 9.31, 43.66], [1.14, 8.53, 41.5], [2.6, 7.74, 40.44], [2.6, 9.34, 39.36], [1.15, 8.58, 37.27], [2.58, 9.33, 35.14], [2.6, 7.75, 34.0], [1.08, 8.57, 33.0], [4.05, 11.69, 43.66], [2.6, 10.9, 41.5], [4.06, 10.12, 40.44], [4.06, 11.72, 39.36], [2.59, 10.96, 37.26], [4.08, 11.75, 35.19], [4.08, 10.1, 34.16], [2.74, 10.89, 33.05], [5.51, 14.07, 43.66], [4.06, 13.28, 41.5], [5.52, 12.5, 40.44], [5.52, 14.1, 39.36], [4.06, 13.34, 37.27], [5.46, 14.1, 35.12], [5.51, 12.51, 34.06], [3.96, 13.24, 32.93], [1.14, 11.69, 43.66], [5.52, 10.9, 41.5], [1.14, 10.12, 40.44], [1.14, 11.72, 39.36], [5.52, 10.96, 37.27], [1.13, 11.72, 35.14], [1.15, 10.14, 34.04], [5.44, 10.93, 33.05], [2.59, 14.07, 43.66], [1.14, 13.28, 41.5], [2.6, 12.5, 40.44], [2.6, 14.1, 39.36], [1.14, 13.34, 37.25], [2.64, 14.13, 35.15], [2.61, 12.49, 34.11], [1.2, 13.31, 33.07], [4.05, 2.18, 43.66], [2.6, 1.39, 41.5], [4.06, 0.61, 40.44], [4.06, 2.21, 39.36], [2.6, 1.44, 37.28], [4.02, 2.16, 35.17], [4.05, 0.61, 34.01], [2.52, 1.37, 32.95], [5.51, 4.56, 43.66], [4.06, 3.77, 41.5], [5.52, 2.99, 40.44], [5.52, 4.59, 39.36], [4.05, 3.82, 37.27], [5.53, 4.63, 35.18], [5.54, 3.0, 34.18], [4.03, 3.75, 33.27], [1.14, 2.18, 43.66], [5.52, 1.39, 41.5], [1.14, 0.61, 40.44], [1.14, 2.21, 39.36], [5.51, 1.43, 37.27], [1.15, 2.2, 35.22], [1.14, 0.61, 34.12], [5.58, 1.48, 33.07], [2.59, 4.56, 43.66], [1.14, 3.77, 41.5], [2.6, 2.99, 40.44], [2.6, 4.59, 39.36], [1.13, 3.83, 37.28], [2.58, 4.62, 35.2], [2.55, 2.98, 34.15], [1.15, 3.74, 33.02]], "relaxed_positions_A": [[5.72, 0.2, 6.76], [2.81, 1.28, 6.74], [1.48, 2.48, 8.05], [4.35, 3.48, 8.24], [1.49, 4.75, 7.96], [2.85, 5.84, 9.39], [5.8, 7.07, 9.5], [1.48, 3.55, 10.99], [4.33, 2.25, 11.09], [2.91, 1.15, 12.4], [5.82, 0.0, 12.42], [5.83, 5.98, 12.44], [1.4, 4.88, 13.76], [4.39, 3.6, 13.84], [2.93, 0.03, 15.34], [5.78, 1.31, 15.43], [4.37, 2.42, 16.74], [1.44, 3.57, 16.76], [4.37, 4.72, 16.78], [5.78, 5.83, 18.1], [2.93, 7.1, 18.18], [4.39, 3.54, 19.68], [1.4, 2.26, 19.77], [5.83, 1.15, 21.08], [2.9, 0.0, 21.1], [2.91, 5.98, 21.12], [4.32, 4.88, 22.44], [1.47, 3.6, 22.52], [0.01, 0.03, 24.02], [2.86, 1.31, 24.1], [1.45, 2.42, 25.42], [4.36, 3.57, 25.44], [1.45, 4.72, 25.46], [2.8, 5.84, 26.85], [0.03, 7.11, 26.89], [1.41, 3.43, 28.31], [4.33, 2.24, 28.14], [1.06, 2.15, 31.35], [5.18, 0.01, 29.95], [5.64, 6.15, 30.39], [1.62, 5.09, 31.22], [4.13, 3.51, 30.6], [2.8, 7.34, 6.76], [5.73, 8.42, 6.74], [4.39, 9.61, 8.05], [1.43, 10.61, 8.24], [4.41, 11.88, 7.96], [5.77, 12.97, 9.39], [2.89, 14.2, 9.5], [4.39, 10.68, 10.99], [1.41, 9.38, 11.09], [5.83, 8.29, 12.4], [2.9, 7.14, 12.42], [2.91, 13.12, 12.44], [4.32, 12.01, 13.76], [1.47, 10.74, 13.84], [0.01, 7.17, 15.34], [2.86, 8.44, 15.43], [1.45, 9.55, 16.74], [4.36, 10.7, 16.76], [1.45, 11.85, 16.78], [2.86, 12.96, 18.1], [0.01, 14.24, 18.18], [1.47, 10.67, 19.68], [4.32, 9.39, 19.77], [2.91, 8.29, 21.08], [5.82, 7.14, 21.1], [5.83, 13.12, 21.12], [1.4, 12.01, 22.44], [4.39, 10.74, 22.52], [2.93, 7.17, 24.02], [5.78, 8.44, 24.1], [4.37, 9.55, 25.42], [1.44, 10.7, 25.44], [4.37, 11.85, 25.46], [5.67, 12.98, 26.92], [2.84, 14.28, 26.82], [4.44, 10.48, 28.24], [1.52, 9.45, 28.15], [5.56, 8.19, 31.27], [2.68, 7.42, 29.92], [2.44, 14.04, 31.31], [4.18, 11.52, 31.32], [1.31, 11.24, 30.4], [4.05, 6.94, 43.66], [2.6, 6.15, 41.49], [4.06, 5.37, 40.44], [4.06, 6.97, 39.36], [2.6, 6.24, 37.29], [4.05, 6.97, 35.16], [4.07, 5.41, 34.1], [2.53, 6.1, 33.1], [5.51, 9.32, 43.66], [4.06, 8.53, 41.49], [5.52, 7.75, 40.44], [5.52, 9.35, 39.36], [4.06, 8.6, 37.28], [5.55, 9.34, 35.21], [5.52, 7.74, 34.14], [4.11, 8.54, 33.09], [1.13, 6.94, 43.66], [5.52, 6.15, 41.49], [1.14, 5.37, 40.44], [1.14, 6.97, 39.36], [5.51, 6.24, 37.28], [1.14, 6.99, 35.19], [1.11, 5.39, 34.16], [5.54, 6.16, 32.95], [2.59, 9.32, 43.66], [1.14, 8.53, 41.49], [2.6, 7.75, 40.44], [2.6, 9.35, 39.36], [1.15, 8.6, 37.29], [2.58, 9.32, 35.19], [2.59, 7.75, 34.06], [1.1, 8.54, 33.07], [4.05, 11.7, 43.66], [2.6, 10.91, 41.49], [4.06, 10.13, 40.44], [4.06, 11.73, 39.36], [2.59, 10.97, 37.29], [4.06, 11.74, 35.25], [4.08, 10.12, 34.2], [2.72, 10.91, 33.13], [5.51, 14.08, 43.66], [4.06, 13.29, 41.49], [5.52, 12.51, 40.44], [5.52, 14.11, 39.36], [4.06, 13.36, 37.3], [5.48, 14.1, 35.18], [5.52, 12.52, 34.13], [3.96, 13.27, 33.01], [1.13, 11.7, 43.66], [5.52, 10.91, 41.49], [1.14, 10.13, 40.44], [1.14, 11.73, 39.36], [5.53, 10.97, 37.29], [1.15, 11.71, 35.2], [1.15, 10.15, 34.08], [5.45, 10.95, 33.13], [2.59, 14.08, 43.66], [1.14, 13.29, 41.49], [2.6, 12.51, 40.44], [2.6, 14.11, 39.36], [1.13, 13.35, 37.28], [2.61, 14.11, 35.22], [2.61, 12.51, 34.16], [1.19, 13.32, 33.13], [4.05, 2.18, 43.66], [2.6, 1.4, 41.49], [4.06, 0.62, 40.44], [4.06, 2.22, 39.36], [2.6, 1.47, 37.3], [4.03, 2.19, 35.21], [4.07, 0.62, 34.09], [2.53, 1.38, 33.05], [5.51, 4.56, 43.66], [4.06, 3.77, 41.49], [5.52, 2.99, 40.44], [5.52, 4.59, 39.36], [4.05, 3.85, 37.29], [5.52, 4.61, 35.21], [5.52, 3.0, 34.2], [4.03, 3.79, 33.23], [1.13, 2.18, 43.66], [5.52, 1.4, 41.49], [1.14, 0.62, 40.44], [1.14, 2.22, 39.36], [5.5, 1.46, 37.3], [1.14, 2.21, 35.26], [1.13, 0.62, 34.18], [5.58, 1.47, 33.13], [2.59, 4.56, 43.66], [1.14, 3.77, 41.49], [2.6, 2.99, 40.44], [2.6, 4.59, 39.36], [1.13, 3.86, 37.29], [2.58, 4.6, 35.23], [2.57, 3.0, 34.18], [1.15, 3.75, 33.08]], "largest_force_eV_per_A": 0.064}, "notes_on_the_results": {"known_limit": "The crystals have begun to react or mix, which the values include, where atoms have lost at least half of their shortest bonds to their own crystal and are bonded to the other: 4 P of Sr₃P₄ (from P to Cr). Against measurements of liquid metals on crystals with a gap, this method's works of separation did worse than predicting no change. They are those of ideal, clean faces, and can be many times the measured ones, above all on diamond, SiC and nitrides. Our DFT code often warns that a k-mesh, which is shifted off Γ, lacks the crystal's symmetry. For 107 bulk crystals with that warning, the HSE06 gaps were within 0.1 eV of VASP's. Its effect on the slabs is untested.", "warnings": ["The interface has rearranged, moving an atom of P in Sr₃P₄ by 2.6 Å. The work includes that, and another search could end elsewhere."]}, "run_times": ["structure search with the learned potential PET-MAD and D3 (180 atoms): 337 s on 16 vCPUs (AMD EPYC).", "r²SCAN+rVV10 potentials and edges of a bulk crystal in our DFT code (14 atoms): 8 s on 16 vCPUs (AMD EPYC).", "HSE06 band edges of a bulk crystal in our DFT code (14 atoms): 17 s on 16 vCPUs (AMD EPYC).", "r²SCAN+rVV10 relaxation of a slab in our DFT code, 3 runs (84 to 180 atoms): 91 to 1,071 s each on 16 vCPUs (AMD EPYC, Intel Xeon).", "r²SCAN+rVV10 single point of a slab in our DFT code, 3 runs (84 to 180 atoms): 76 to 436 s each on 16 vCPUs (AMD EPYC, Intel Xeon)."]}